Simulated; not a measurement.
{"formula": "BaV2F12", "space_group": "C2", "property": "effective masses", "method": {"name": "r²SCAN+rVV10 without spin–orbit coupling or phonons, as the bare bands' conductivity masses, averaged over each edge's carriers at 300 K", "program": "The DFT code and BoltzTraP2 26.3.1"}, "notes": ["The layers lie in the ab plane.", "A carrier's mass is the harmonic mean over directions.", "The distance to the next band is the least at one k-point, among the states within 0.1 eV of the edge.", "A density-of-states mass gives the effective density of states at 300 K, and can lie under the conductivity mass where a band isn't parabolic.", "Values are capped at 50 mₑ. A heavier mass is only rough, and the interpolation's noise can make it far too light.", "Coordinates of k are in the reciprocal axes of the conventional cell.", "The remaining notes are on the crystal's structure and ground state.", "The gap of a halide in r²SCAN+rVV10 is typically 25 to 35% too narrow, by our tests."], "caution": "Some of these results are doubtful; see the notes after them.", "structure": {"cell": {"a": 4.798, "b": 9.317, "c": 9.569, "beta": 100.89}, "sites": [["Ba", "2a", 0, 0, 0], ["V", "4c", 0.0091, 0.3045, 0.7324], ["F", "4c", 0.0845, 0.4492, 0.1508], ["F", "4c", 0.1315, 0.1642, 0.6443], ["F", "4c", 0.1946, 0.9138, 0.281], ["F", "4c", 0.2116, 0.3752, 0.4126], ["F", "4c", 0.2343, 0.2402, 0.9044], ["F", "4c", 0.2412, 0.6986, 0.787]], "relaxed_in": "r²SCAN+rVV10", "starting_structure": "a guess, made by putting other elements into another crystal's structure, and relaxing or resizing it with learned potentials"}, "values": {"electron_mass_mₑ": 42, "electron_masses_by_direction_mₑ": {"along b": 27, "along a": 35, "normal to the ab plane": "over 50"}, "electron_mass_within_layers_mₑ": 31, "electron_density_of_states_mass_mₑ": 22, "effective_density_of_conduction_states_at_300_K_per_cm3": 2.5e+21, "conduction_bottom_at": "zone-boundary point k = (0, 0, 0.5)", "distance_to_the_next_conduction_band_eV": 0.0, "hole_mass_mₑ": 20, "hole_masses_by_direction_mₑ": {"along b": 9.8, "along a": 20, "normal to the ab plane": "over 50"}, "hole_mass_within_layers_mₑ": 13, "hole_density_of_states_mass_mₑ": 13, "effective_density_of_valence_states_at_300_K_per_cm3": 1.2e+21, "valence_top_at": "zone-boundary point k = (0, 0, 0.5)", "distance_to_the_next_valence_band_eV": 0.05}, "ground_state": {"method": "r²SCAN+rVV10", "program": "dft", "energy_above_hull_meV_per_atom": 0, "magnetic_order": "none"}, "notes_on_the_results": {"notes": ["Electrons, whose edge lies at the zone-boundary point k = (0, 0, 0.5): 27.2 mₑ along b, 35.4 along a and 160 normal to the ab plane, with a harmonic mean of 42.0. Within the layers the mass runs from 27.2 mₑ along b to 35.4 along a, with a harmonic mean of 30.7. Their density-of-states mass, with all bands and valleys, is 21.6 mₑ. At the edge's own wavevector, the next band lies 0.03 eV higher. Among the states within 0.1 eV of the edge, that vertical distance falls to zero.", "Holes, whose edge lies at the zone-boundary point k = (0, 0, 0.5): 9.83 mₑ along b, 19.7 along a and 830 normal to the ab plane, with a harmonic mean of 19.5. Within the layers the mass runs from 9.83 mₑ along b to 19.7 along a, with a harmonic mean of 13.1. Their density-of-states mass, with all bands and valleys, is 13.2 mₑ. At the edge's own wavevector, the next band lies 0.07 eV lower. Among the states within 0.1 eV of the edge, that vertical distance falls to about 0.05 eV.", "The remaining notes are on the crystal's structure and ground state.", "The crystal's relaxation began in space group P1 with 15 atoms in the primitive cell, and ended within 0.03 Å of the higher symmetry of space group C2."], "on_the_method": {"known_error": "We have no test on bands as narrow as its electrons' and holes', whose masses depend strongly on the functional, and whose real carriers often hop as small polarons."}}, "run_times": {"this_property": ["r²SCAN+rVV10 single point with band energies, 4 runs (15 atoms, 60 k-points): from 19 s (bands at 161 k-points) to 38 s (bands at 320 k-points) on 16 vCPUs (AMD EPYC), summing to 1.8 min.", "BoltzTraP2, band interpolation and Boltzmann transport (15 atoms, 12 bands, 283 irreducible k-points): 8 s on 4 vCPUs (AMD EPYC).", "Together these used 29 vCPU-minutes."]}}